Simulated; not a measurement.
{"property": "energy of slip along a plane", "host": "SiC", "host_structure": "4H", "slip": "slip by 1/3[2 -1 -1 0] on (0 0 0 1), in the shuffle set", "condition": "+3% of normal strain", "series": ["The slip by 1/3[2 -1 -1 0] on (0 0 0 1), in the shuffle set in 4H-SiC, by normal strain"], "definition": "It's the generalised stacking-fault energy: the excess over the perfect crystal, for each unit of area, as the crystal above a plane slips on that below. Its highest value is the unstable fault energy, and isn't a dislocation's Peierls barrier. On the straight path the atoms and the cell relax only along the normal. Its second half mirrors its first. On the free path they also relax sideways, at right angles to the vector. No atom relaxes along the vector, and the plane keeps its smallest cell, so a lower route may exist. Where the plane has unlike gaps between its layers of atoms, the curve is for one of them, which the structure shows. The strain lies along the normal, with the plane's lattice held. Every functional's energy is at r²SCAN's constant normal stress, and counts the work done against that, which is most of the strain's effect, so their agreement on it says little.", "method": "r²SCAN, with plane waves and PAW, in a leaning periodic cell of 16 atoms with no vacuum, and one slip plane in its 21 Å. The learned potential PET-MAD mapped 121 shifts, up to 1.1 Å to either side of the straight path, in the unstrained neutral crystal. Its lowest route gave the free path's starts. The plane waves faded out smoothly about a cutoff of 390 eV, with Gaussian smearing of 0.05 eV, and energies are taken to zero width. It was relaxed on 9×9×1 (generalised) k-points, and its energy is on 15×15×1 (generalised). The DFT code's search for lower electronic states ran on each final structure, and included magnetic ones. HSE06, PBEsol and LDA repeated the highest points as single points on r²SCAN's structures, at 390, 390 and 390 eV. The structures were scaled by 1.000 for PBEsol and 0.994 for LDA, which brings the pure host to that functional's own volume. HSE06 took the coarser mesh, and its energies add r²SCAN's change from that to the finer one. There is no spin–orbit coupling, and no vibration or temperature. Neighbours are listed out to 2.30 Å, or to 1.22 times the nearest one's distance if that is more.", "known_errors": "The energy of slip hasn't been checked against measurements. Cells half as long again moved six curves' tops by 0.3% on average. A search on a wider grid, with about four times the points, found no lower unbroken path for any of 20 curves drawn at random. The effect of strain or of carriers hasn't been checked against measurements.", "geometry_r2SCAN": {"vector_in_the_printed_cells_ang": [-1.539, 2.665, 0.0], "its_length_ang": 3.078, "gap_between_the_atomic_planes_ang": 1.942}, "straight_path": {"highest_energy_mJ_per_m2": {"r2SCAN": 4065, "HSE06": 4170, "PBEsol": 3696, "LDA": 3825}, "agreement": "The methods agree on the sign. They span 474, or 12% of their mean size.", "its_share_of_the_vector": 0.5, "steepest_slope_r2SCAN_GPa": 42.31, "curve_r2SCAN": {"share_of_the_vector": [0.083, 0.167, 0.25, 0.333, 0.417, 0.5], "energy_mJ_per_m2": [204, 803, 1728, 2799, 3698, 4065], "restoring_stress_GPa": [15.84, 30.42, 40.61, 40.77, 26.93, 0.0], "expansion_along_the_normal_ang": [0.0, 0.02, 0.04, 0.1, 0.16, 0.19], "gap_on_the_mesh_eV": [2.52, 2.19, 1.79, 1.31, 0.83, 0.8], "shortest_distance_across_the_plane_ang": ["Si–C 1.96", "Si–C 2.00", "Si–C 2.09", "Si–C 2.24", "Si–C 2.42", "Si–C 2.59"]}, "at_the_highest_point_r2SCAN": {"on_the_coarser_mesh_mJ_per_m2": 4065, "nearest_inequivalent_atoms": [{"element": "Si", "height_ang": -3.68, "neighbours_ang": "3 C at 1.891, 1 C at 1.955", "bader_charge_e": 2.84}, {"element": "C", "height_ang": -1.73, "neighbours_ang": "3 Si at 1.903, 1 Si at 1.955", "bader_charge_e": -2.79}, {"element": "Si", "height_ang": -1.04, "neighbours_ang": "3 C at 1.903", "bader_charge_e": 2.53}, {"element": "C", "height_ang": 1.04, "neighbours_ang": "3 Si at 1.887", "bader_charge_e": -2.58}, {"element": "Si", "height_ang": 1.68, "neighbours_ang": "3 C at 1.887, 1 C at 1.956", "bader_charge_e": 2.84}, {"element": "C", "height_ang": 3.63, "neighbours_ang": "3 Si at 1.892, 1 Si at 1.956", "bader_charge_e": -2.84}], "cell_ang": [[3.078, 0.0, 0.0], [1.539, 2.665, 0.0], [-0.769, 1.333, 20.95]], "atoms_ang": ["C 3.078 1.777 0.876", "Si 1.539 2.665 1.522", "C 1.539 2.665 3.467", "Si 1.539 0.888 4.119", "C 1.539 0.888 6.069", "Si 1.539 2.665 6.717", "C 1.539 2.665 8.672", "Si 3.078 1.777 9.354", "C 2.308 3.110 11.442", "Si 2.308 1.333 12.076", "C 2.308 1.333 14.032", "Si 0.769 2.221 14.682", "C 0.769 2.221 16.634", "Si 2.308 1.333 17.279", "C 2.308 1.333 19.223", "Si 2.308 3.110 19.875"]}}, "free_path": {"highest_energy_mJ_per_m2": {"r2SCAN": 3857, "HSE06": 3949, "PBEsol": 3489, "LDA": 3610}, "agreement": "The methods agree on the sign. They span 460, or 12% of their mean size.", "its_share_of_the_vector": 0.5, "curve_r2SCAN": {"share_of_the_vector": [0.083, 0.167, 0.25, 0.333, 0.417, 0.5, 0.583, 0.667, 0.75, 0.833, 0.917], "energy_mJ_per_m2": [204, 799, 1708, 2736, 3555, 3857, 3555, 2736, 1708, 799, 204], "restoring_stress_GPa": [15.81, 30.12, 39.56, 38.38, 23.2, 0.0, -23.2, -38.38, -39.56, -30.12, -15.8], "expansion_along_the_normal_ang": [0.0, 0.01, 0.04, 0.08, 0.12, 0.14, 0.12, 0.08, 0.04, 0.01, 0.0], "move_to_the_side_ang": [-0.01, -0.04, -0.09, -0.18, -0.3, -0.37, -0.3, -0.18, -0.09, -0.04, -0.01], "gap_on_the_mesh_eV": [2.52, 2.17, 1.73, 1.24, 0.85, 0.97, 0.85, 1.24, 1.73, 2.17, 2.52], "shortest_distance_across_the_plane_ang": ["Si–C 1.96", "Si–C 2.00", "Si–C 2.09", "Si–C 2.23", "Si–C 2.40", "Si–C 2.57", "Si–C 2.40", "Si–C 2.23", "Si–C 2.09", "Si–C 2.00", "Si–C 1.96"]}, "at_the_highest_point_r2SCAN": {"on_the_coarser_mesh_mJ_per_m2": 3857, "nearest_inequivalent_atoms": [{"element": "Si", "height_ang": -3.64, "neighbours_ang": "3 C at 1.892, 1 C at 1.951", "bader_charge_e": 2.85}, {"element": "C", "height_ang": -1.69, "neighbours_ang": "1 Si at 1.866, 2 Si at 1.917, 1 Si at 1.951", "bader_charge_e": -2.8}, {"element": "Si", "height_ang": -1.02, "neighbours_ang": "1 C at 1.866, 2 C at 1.917", "bader_charge_e": 2.56}, {"element": "C", "height_ang": 1.02, "neighbours_ang": "1 Si at 1.876, 2 Si at 1.899", "bader_charge_e": -2.6}, {"element": "Si", "height_ang": 1.67, "neighbours_ang": "1 C at 1.876, 2 C at 1.899, 1 C at 1.953", "bader_charge_e": 2.83}, {"element": "C", "height_ang": 3.62, "neighbours_ang": "3 Si at 1.892, 1 Si at 1.953", "bader_charge_e": -2.84}], "cell_ang": [[3.078, 0.0, 0.0], [1.539, 2.665, 0.0], [-0.446, 1.519, 20.894]], "atoms_ang": ["C 3.100 1.790 0.903", "Si 1.561 2.678 1.551", "C 1.561 2.678 3.493", "Si 1.560 0.901 4.147", "C 1.558 0.899 6.096", "Si 1.557 2.676 6.745", "C 1.602 2.702 8.695", "Si 3.172 1.831 9.367", "C 2.651 3.308 11.405", "Si 2.637 1.523 12.052", "C 2.649 1.529 14.005", "Si 1.110 2.418 14.657", "C 1.113 2.419 16.606", "Si 2.652 1.531 17.253", "C 2.652 1.531 19.195", "Si 2.652 3.308 19.849"]}}, "perfect_crystal_r2SCAN": {"space_group": "P6_3mc (186)", "unstrained_cell_to_which_the_indices_refer": {"a_ang": 3.078, "b_ang": 3.078, "c_ang": 10.076, "alpha": 90.0, "beta": 90.0, "gamma": 120.0}, "bulk_modulus_at_fixed_shape_and_sites_GPa": 227, "unstrained_gap_eV": 2.61, "stress_xx_yy_zz_GPa_tension_positive": [1.2, 1.2, 15.9], "atoms": [{"element": "C", "neighbours_ang": "3 Si at 1.893, 1 Si at 1.942", "bader_charge_e": -2.85}, {"element": "Si", "neighbours_ang": "3 C at 1.893, 1 C at 1.935", "bader_charge_e": 2.86}, {"element": "Si", "neighbours_ang": "3 C at 1.895, 1 C at 1.942", "bader_charge_e": 2.85}]}, "run_times": ["r²SCAN relaxation of the perfect crystal, in the DFT code (8 atoms): 12 s on 8 vCPUs (AMD EPYC).", "a search of paths of slip on the learned potential PET-MAD (16 atoms): 24 s on 16 vCPUs (Intel Xeon).", "r²SCAN single points of the perfect crystal, in the DFT code (16 atoms): 11 s on 8 vCPUs (AMD EPYC).", "r²SCAN relaxations and single points along a slip, in the DFT code, 3 runs (16 atoms): 34 to 198 s each on 16 vCPUs (AMD EPYC).", "HSE06 single points on r²SCAN's structures, in the DFT code (16 atoms): 20 s on one H200.", "PBEsol search for the perfect crystal's volume, in the DFT code (8 atoms): 4 s on 8 vCPUs (AMD EPYC).", "PBEsol single points on r²SCAN's structures, in the DFT code (16 atoms): 20 s on 16 vCPUs (AMD EPYC).", "LDA search for the perfect crystal's volume, in the DFT code (8 atoms): 5 s on 8 vCPUs (AMD EPYC).", "LDA single points on r²SCAN's structures, in the DFT code (16 atoms): 19 s on 16 vCPUs (AMD EPYC)."]}